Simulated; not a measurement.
{"formula": "Ni2MnAl", "space_group": "I4/mmm", "property": "Bader charges", "method": {"name": "r²SCAN, with Bader's analysis of the density", "program": "our DFT code", "known_error": "In our tests on over 100 crystals, our DFT code's and VASP's mean charges of an element differed by 0.01 e in the median, and by about 0.3 e at most, in perchlorates, where our DFT code's match a calculation with all the electrons."}, "notes": ["A Bader charge is not an oxidation state: in a salt it's usually smaller, and in an alloy it also counts how the atoms share the space.", "Our own script averages the atoms' charges, and gives any maximum of the density on a bond between two like atoms of a non-metal or metalloid to those atoms.", "Electrons between the atoms, as in an electride, count as an atom's unless the density has a maximum there.", "The remaining notes are on the crystal's structure and ground state.", "r²SCAN can give a metal moments that are too large, or that the real one lacks, and can choose the wrong order."], "structure": {"cell": {"a": 3.958, "c": 6.121}, "sites": [["Ni", "4d", 0, 0.5, 0.25], ["Mn", "2a", 0, 0, 0], ["Al", "2b", 0, 0, 0.5]], "relaxed_in": "r²SCAN", "starting_structure": "a guess, made by putting other elements into another crystal's structure, and relaxing or resizing it with learned potentials"}, "values": {"mean_charges_e": {"Ni": -1.15, "Mn": 0.55, "Al": 1.75}, "mean_basin_volumes_Å3": {"Ni": 15.3, "Mn": 10.9, "Al": 6.4}}, "ground_state": {"method": "r²SCAN", "program": "our DFT code", "energy_above_hull_meV_per_atom": 0, "magnetic_order": "ferromagnetic"}, "run_times": {"this_property": ["Our DFT code, r²SCAN single point with Bader charges (4 atoms, 17×17×17 k-mesh, spin-polarised): 63 s on 4 vCPUs (AMD EPYC)."]}}